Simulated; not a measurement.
{"series": "Paramagnetic defects on a site of Sn in rutile SnO₂, at the charge -2", "what_changes": "what is there (a small v is a vacancy)", "about": "These values are gathered from the members' own records, and the series may have further members that aren't given here. A pair of members is compared in the methods that have both. The methods disagree on it if two put it in opposite orders, each by more than any stated margin, and it's otherwise too close to tell if one is within that margin. Signs are counted likewise. A percentage is null where the mean size is within the margin. Agreement between methods doesn't show that they're right.", "quantities": [{"quantity": "the principal hyperfine coupling of ¹⁷O, for the shell and along the axis where it's largest in HSE06, in MHz", "methods_and_checks": ["These are calculated by DFT in VASP, in HSE06, a dielectric-dependent PBE0, r²SCAN and PBEsol, all at HSE06's static structure, with no spin–orbit coupling. Even in the hybrids, a small isotropic part can be off by tens of per cent or more for that reason, as each record's tests on radicals show. Each cell has one k-point. For the same spin density a coupling goes as 1/S. Against measured couplings, HSE06's median error in size was 7% for nuclei other than transition-metal guests' own, which passed our check, and 39% for those, which missed it: d³ and d⁵ ions were too small, and the d⁷ and d⁸ ions of Co, Ni and Cu too large."], "members": [{"member": "Ag_Sn, S = 1/2", "HSE06": -130.0, "DD-PBE0": -130.0, "r²SCAN": -137.0, "PBEsol": -130.0}, {"member": "Cu_Sn, S = 1/2", "note": "the PAW file's error in its metal's a is large"}, {"member": "Ni_Sn, S = 1", "note": "the PAW file's error in its metal's a is large", "HSE06": -33.5, "DD-PBE0": -33.6, "r²SCAN": -37.6}, {"member": "v_Sn, S = 1", "note": "never the lowest charge", "HSE06": -159.0, "DD-PBE0": -159.0, "r²SCAN": -176.0, "PBEsol": -107.0}]}, {"quantity": "the principal hyperfine coupling of ¹¹⁹Sn, for the shell and along the axis where it's largest in HSE06, in MHz", "methods_and_checks": ["These are calculated by DFT in VASP, in HSE06, a dielectric-dependent PBE0, r²SCAN and PBEsol, all at HSE06's static structure, with no spin–orbit coupling. Even in the hybrids, a small isotropic part can be off by tens of per cent or more for that reason, as each record's tests on radicals show. Each cell has one k-point. For the same spin density a coupling goes as 1/S. Against measured couplings, HSE06's median error in size was 7% for nuclei other than transition-metal guests' own, which passed our check, and 39% for those, which missed it: d³ and d⁵ ions were too small, and the d⁷ and d⁸ ions of Co, Ni and Cu too large."], "members": [{"member": "Ag_Sn, S = 1/2", "note": "In PBEsol this coupling differs between the one k-point and a mesh by 23% of the larger.", "HSE06": -78.1, "DD-PBE0": -79.0, "r²SCAN": -139.0, "PBEsol": -242.0}, {"member": "Cu_Sn, S = 1/2", "note": "the PAW file's error in its metal's a is large. In PBEsol this coupling differs between the one k-point and a mesh by 68% of the larger."}, {"member": "Ni_Sn, S = 1", "note": "the PAW file's error in its metal's a is large", "HSE06": -40.8, "DD-PBE0": -41.2, "r²SCAN": -79.0}, {"member": "v_Sn, S = 1", "note": "never the lowest charge", "HSE06": 123.0, "DD-PBE0": 122.0, "r²SCAN": 131.0, "PBEsol": 129.0}]}]}